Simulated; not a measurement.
{"formula": "Y3NiPd2In3", "space_group": "P-62m", "property": "Bader charges", "method": {"name": "r²SCAN, with Bader's analysis of the density", "program": "our DFT code", "known_error": "In our tests on over 100 crystals, our DFT code's and VASP's mean charges of an element differed by 0.01 e in the median, and by about 0.3 e at most, in perchlorates, where our DFT code's match a calculation with all the electrons."}, "notes": ["A Bader charge is not an oxidation state: in a salt it's usually smaller, and in an alloy it also counts how the atoms share the space.", "Our own script averages the atoms' charges, and gives any maximum of the density on a bond between two like atoms of a non-metal or metalloid to those atoms.", "Electrons between the atoms, as in an electride, count as an atom's unless the density has a maximum there."], "values": {"mean_charges_e": {"Y": 1.67, "Ni": -0.86, "Pd": -1.56, "In": -0.34}, "mean_basin_volumes_Å3": {"Y": 15.8, "Ni": 17.7, "Pd": 26.4, "In": 24.0}}, "structure": {"cell": {"a": 7.636, "c": 3.765}, "sites": [["Y", "3f", 0.4081, 0, 0], ["Ni", "1a", 0, 0, 0], ["Pd", "2d", "1/3", "2/3", 0.5], ["In", "3g", 0.7521, 0, 0.5]], "relaxed_in": "r²SCAN", "starting_structure": "a guess, made by putting other elements into another crystal's structure, and relaxing or resizing it with learned potentials"}, "ground_state": {"method": "r²SCAN", "program": "our DFT code", "energy_above_hull_meV_per_atom": 0, "magnetic_order": "none"}, "run_times": {"this_property": ["Our DFT code, r²SCAN single point with Bader charges (9 atoms, 637 k-points): 38 s on 4 vCPUs (AMD EPYC)."]}}